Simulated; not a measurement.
{"material": "F-43m CdS(110) on Pnma YCrO₃(100)", "family": "junctions of semiconductors and insulators", "design": {"substrate": "YCrO3", "film": "CdS F-43m", "fit": 1}, "method": "One abrupt interface between two stoichiometric slabs in vacuum, at 0 K, with the film strained to the substrate. Indices are on the axes of each space group's standard setting. Each crystal was relaxed beforehand in r²SCAN+rVV10 in VASP. The learned potential PET-MAD ranked its faces and endings, and with D3 chose the arrangement, and but for magnetic metals and some other magnets set the film's thinning and inner displacements and each slab's far face, which DFT holds as they are. r²SCAN+rVV10 in our DFT code (PAW, 480 eV, dipole correction) relaxed up to 6 Å on each side of the interface, and the same atoms of each slab alone, for up to three pairs of endings. The values are those of the pair with the highest work of separation less the cost of its two cuts, which is the potential's less what the bare slabs gain in DFT. Band edges are those of the unstrained bulk crystals in HSE06, plus any spin–orbit shift from r²SCAN in VASP, lined up by the atoms' potentials in each slab's middle, and followed to the interface along any field there.", "check_against_measurements": {"summary": "The valence offsets were compared with published measurements on 103 pairs, whatever face was measured, and the conduction offsets on 40, many of them derived from measured gaps. They were 0.91 and 0.93 eV off (root mean square). Half of the valence offsets were within 0.38 eV, but 19 missed by over 1 eV, and the worst by 3.9 eV. Sorted afterwards, those with a face that is said to be made neutral by a partly filled plane, or with a warning of a field, did no better than predicting no change, and those with a gap of over 6 eV were about 1.2 eV off. The work and the dipole are unchecked. About a fifth of the library was added after this comparison: most of its magnets, ordered alloys and semimetals, every crystal of over 24 atoms, and those with Pr, Nd or a noble gas.", "properties": {"valence offset": {"bar": "missed, with a mean error in a change of 0.92 eV, against a bar of 0.35 and 1.76 for predicting no change", "least_change_taken_as_resolved": "0.95 eV"}, "conduction offset": {"bar": "missed, with a mean error in a change of 0.70 eV, against a bar of 0.35 and 1.42 for predicting no change", "least_change_taken_as_resolved": "0.95 eV"}}}, "known_limit": "Our DFT code often warns that a k-mesh, which is shifted off Γ, lacks the crystal's symmetry. For 107 bulk crystals with that warning, the HSE06 gaps were within 0.1 eV of VASP's. Its effect on the slabs is untested.", "warnings": ["HSE06 can miss a magnet's gap by over 1 eV. It makes those of iron(III)'s and chromium(III)'s oxides too wide, and those of manganese(II)'s compounds too narrow.", "Nothing tests how far the two crystals would react in time, or whether this interface could be grown. Other faces, endings or oxygen contents can give very different values."], "substrate": {"formula": "YCrO3", "space_group": "Pnma", "lattice_lengths_A": [5.527, 7.524, 5.227], "face": "(100)", "cells_in_the_ending": 1, "outer_planes_before_relaxing": "O₂, YO at 0.8 Å, Cr₂O at 1.2 Å, Y at 1.5 Å", "on_the_relaxed_bare_face": "each element's outermost atom lies at a depth of 0.0 Å for O, 0.7 Å for Y and 0.9 Å for Cr", "space_group_note": "The group is that without the spins. The cell was relaxed in a magnetic order of lower symmetry.", "hse06_gap_eV": 4.43, "r2scan_rvv10_gap_without_spin_orbit_coupling_eV": 2.53, "spin_orbit_coupling_included": false, "bare_ionisation_energy_eV": 6.51, "bare_electron_affinity_eV": 2.08}, "film": {"formula": "CdS", "space_group": "F-43m", "lattice_lengths_A": [5.862, 5.862, 5.862], "face": "(110)", "cells_in_the_ending": 1, "outer_planes_before_relaxing": "CdS, CdS at 2.1 Å", "on_the_relaxed_bare_face": "each element's outermost atom lies at a depth of 0.0 Å for S and 0.6 Å for Cd", "note": "The lattice lengths are the unstrained crystal's, and the bare levels the strained film's.", "hse06_gap_eV": 2.11, "r2scan_rvv10_gap_without_spin_orbit_coupling_eV": 1.5, "spin_orbit_coupling_included": true, "bare_ionisation_energy_eV": 6.69, "bare_electron_affinity_eV": 4.58}, "fit": "3 cells of CdS(110) on 2 of YCrO₃(100), with [1-1-2] along [010], in 78.7 Å² and 206 atoms; the film is strained by +4.8% and +3.0% in the plane and −3.8% along its normal", "values": {"valence_offset_eV": 0.28, "conduction_offset_eV": -2.04, "work_of_separation_J_per_m2": 0.68, "shortest_distance_across_A": 2.18, "interface_dipole_eV": 0.46, "alignment": "straddling (type I), with the lower conduction edge in CdS and the higher valence edge in CdS"}, "standard_errors": {}, "definitions": {"valence_offset_eV": "The film's valence edge less the substrate's.", "conduction_offset_eV": "The film's conduction edge less the substrate's.", "work_of_separation_J_per_m2": "The energy to part the interface into two relaxed slabs, with the film still strained.", "shortest_distance_across_A": "The shortest distance between an atom of the substrate and one of the film.", "interface_dipole_eV": "How far joining raises the film's levels against the substrate's, from where a common vacuum level puts them."}, "search": ["the learned potential PET-MAD, with D3's dispersion, relaxed 32 placings, and has a work of separation of 0.69 J/m² for this one", "YCrO₃ ends, before relaxing and in one cell of its face, in O₂, YO at 0.8 Å, Cr₂O at 1.2 Å, Y at 1.5 Å", "CdS ends, before relaxing and in one cell of its face, in CdS, CdS at 2.1 Å", "the potential has no spin, and was given Ga in place of Cr"], "other_endings": [], "bonding": "shortest distance across 2.18 Å (Cd–O, the film's atom first); contacts within 1.17 times their covalent radii and 0.7 Å of both atoms' shortest: Cd–O 2.5 per nm² at 2.18–2.45 Å, S–Y 2.5 per nm² at 2.79–3.01 Å, S–Cr 1.3 per nm² at 2.85 Å, Cd–Y 1.3 per nm² at 3.14 Å", "magnetism": ["bulk YCrO₃ is antiferromagnetic, with 2.8 µB on Cr, which came lowest from 4 collinear starts in VASP's r²SCAN before it was relaxed, by 7 meV for each magnetic atom; longer and non-collinear orders weren't tried, and the real crystal's may differ", "in our DFT code's spheres, which differ from VASP's, its magnetic atoms nearest the interface have 2.2 to 2.3 µB on Cr, against 2.2 µB on Cr at the bare face; inside the slab they have 2.3 µB on Cr", "YCrO₃'s cells are counted as magnetic ones, and its slab's moments needn't cancel", "YCrO₃'s edges leave out spin–orbit coupling", "with spins started as in the bulk, the joined cell has 0.0 µB, and its parts 0.0"], "moments_of_the_structures_atoms_bohr_magnetons": [-0.04, 0.04, -0.0, 0.0, 2.22, -2.22, -0.0, -0.0, -0.01, 0.01, -0.0, 0.0, 0.0, -0.0, -2.31, 2.31, 0.0, -0.0, 0.0, -0.0, -0.01, 0.01, -0.0, -0.0, 2.33, -2.33, 0.0, 0.0, -0.0, 0.0, 0.0, -0.0, 0.0, -0.0, -2.33, 2.33, -0.0, 0.0, 0.0, -0.0, 0.0, 0.0, 0.0, -0.0, 2.33, -2.33, 0.0, -0.0, 0.0, -0.0, 0.0, -0.0, -0.0, -0.0, -2.32, 2.31, -0.0, 0.0, -0.0, -0.0, 0.01, -0.0, 0.0, -0.0, 2.22, -2.25, 0.0, 0.0, -0.02, 0.03, -0.04, 0.04, -0.0, 0.0, 2.22, -2.22, -0.0, 0.0, -0.01, 0.01, -0.0, 0.0, 0.0, -0.0, -2.31, 2.31, 0.0, -0.0, 0.0, -0.0, -0.01, 0.01, 0.0, -0.0, 2.33, -2.33, 0.0, -0.0, -0.0, 0.0, 0.0, -0.0, -0.0, 0.0, -2.33, 2.33, -0.0, -0.0, 0.0, -0.0, -0.0, 0.0, -0.0, 0.0, 2.33, -2.33, 0.0, 0.0, -0.0, 0.0, 0.0, -0.0, -0.0, 0.0, -2.32, 2.32, 0.0, -0.0, -0.0, -0.0, 0.01, -0.0, -0.0, -0.0, 2.29, -2.2, -0.0, -0.0, -0.04, 0.02, 0.0, -0.0, 0.0, -0.0, -0.0, -0.0, -0.0, -0.0, 0.0, -0.0, -0.0, -0.0, 0.0, -0.0, -0.0, 0.0, 0.0, -0.0, -0.0, -0.0, 0.0, -0.01, -0.0, 0.0, 0.0, -0.0, -0.0, -0.0, 0.0, 0.0, 0.0, 0.0, 0.0, 0.0, 0.0, 0.0, -0.0, 0.0, 0.0, -0.0, -0.0, 0.0, 0.0, -0.0, 0.0, -0.0, 0.0, -0.0, 0.0, 0.0, 0.0, 0.0, 0.0, 0.0, 0.0, 0.0, -0.0, 0.0, 0.0, 0.0, -0.0, 0.0, 0.0, 0.0, 0.0, 0.01], "structure": {"cell_A": [[0.0, 7.524, 0.0], [-10.454, 0.0, 0.0], [0.0, 0.0, 53.76]], "symbols": "O O Y O Cr Cr O Y O O O O Y O Cr Cr O Y O O O O Y O Cr Cr O Y O O O O Y O Cr Cr O Y O O O O Y O Cr Cr O Y O O O O Y O Cr Cr O Y O O O O Y O Cr Cr O Y O O O O Y O Cr Cr O Y O O O O Y O Cr Cr O Y O O O O Y O Cr Cr O Y O O O O Y O Cr Cr O Y O O O O Y O Cr Cr O Y O O O O Y O Cr Cr O Y O O O O Y O Cr Cr O Y O O Cd S Cd S Cd S Cd S Cd S Cd S Cd S Cd S Cd S Cd S Cd S Cd S Cd S Cd S Cd S Cd S Cd S Cd S Cd S Cd S Cd S Cd S Cd S Cd S Cd S Cd S Cd S Cd S Cd S Cd S Cd S Cd S Cd S", "substrate_atoms": 140, "positions_from_the_learned_potential_A": [[-1.74, 3.61, 6.69], [-1.74, 0.15, 6.69], [-2.49, 5.64, 7.29], [-4.69, 1.88, 7.29], [-5.35, 0.13, 7.66], [-5.35, 3.64, 7.66], [-0.31, 5.64, 7.62], [-2.57, 1.88, 7.8], [-3.68, 4.16, 8.64], [-3.68, 7.13, 8.64], [-1.0, 3.37, 9.34], [-1.0, 0.38, 9.34], [-5.09, 5.64, 9.94], [-3.18, 1.88, 10.11], [-2.64, 0.02, 10.32], [-2.64, 3.74, 10.32], [-2.09, 5.64, 10.46], [-0.1, 1.88, 10.75], [-4.2, 4.18, 11.45], [-4.2, 7.11, 11.45], [-1.61, 3.35, 12.02], [-1.61, 0.41, 12.02], [-2.71, 5.64, 12.74], [-4.67, 1.88, 12.92], [-5.23, 0.0, 13.12], [-5.23, 3.76, 13.12], [-0.56, 5.64, 13.31], [-2.52, 1.88, 13.49], [-3.62, 4.17, 14.21], [-3.62, 7.12, 14.21], [-1.01, 3.35, 14.78], [-1.01, 0.41, 14.78], [-5.13, 5.64, 15.5], [-3.17, 1.88, 15.68], [-2.61, 0.0, 15.88], [-2.61, 3.76, 15.88], [-2.06, 5.64, 16.08], [-0.1, 1.88, 16.26], [-4.22, 4.17, 16.98], [-4.22, 7.12, 16.98], [-1.61, 3.35, 17.55], [-1.61, 0.41, 17.55], [-2.71, 5.64, 18.27], [-4.67, 1.88, 18.45], [-5.23, 0.0, 18.64], [-5.23, 3.76, 18.64], [-0.56, 5.64, 18.84], [-2.52, 1.88, 19.02], [-3.62, 4.17, 19.74], [-3.62, 7.12, 19.74], [-1.02, 3.33, 20.31], [-1.01, 0.42, 20.33], [-5.15, 5.63, 21.02], [-3.16, 1.88, 21.25], [-2.61, 0.01, 21.4], [-2.59, 3.76, 21.41], [-2.04, 5.65, 21.59], [-0.13, 1.88, 21.84], [-4.19, 4.14, 22.44], [-4.24, 7.17, 22.4], [-1.58, 3.34, 23.14], [-1.61, 0.39, 23.15], [-2.69, 5.66, 23.77], [-4.77, 1.92, 24.19], [-5.13, 7.41, 24.09], [-5.02, 3.85, 24.16], [-0.62, 5.65, 24.43], [-2.59, 1.8, 24.69], [-3.36, 4.0, 25.16], [-3.59, 7.25, 25.09], [-6.97, 3.61, 6.69], [-6.96, 0.15, 6.69], [-7.72, 5.64, 7.29], [-9.92, 1.88, 7.29], [-0.12, 0.13, 7.66], [-0.13, 3.64, 7.66], [-5.54, 5.64, 7.62], [-7.8, 1.88, 7.8], [-8.91, 4.16, 8.64], [-8.9, 7.13, 8.64], [-6.23, 3.37, 9.34], [-6.23, 0.38, 9.34], [-10.32, 5.64, 9.94], [-8.41, 1.88, 10.11], [-7.86, 0.02, 10.32], [-7.86, 3.74, 10.32], [-7.31, 5.64, 10.46], [-5.33, 1.88, 10.75], [-9.43, 4.18, 11.45], [-9.43, 7.11, 11.45], [-6.83, 3.35, 12.02], [-6.83, 0.41, 12.02], [-7.94, 5.64, 12.74], [-9.9, 1.88, 12.92], [0.0, 0.0, 13.12], [0.0, 3.76, 13.12], [-5.78, 5.64, 13.31], [-7.75, 1.88, 13.49], [-8.85, 4.17, 14.21], [-8.85, 7.12, 14.21], [-6.23, 3.35, 14.78], [-6.23, 0.41, 14.78], [-10.36, 5.64, 15.5], [-8.4, 1.88, 15.68], [-7.84, 0.0, 15.88], [-7.84, 3.76, 15.88], [-7.28, 5.64, 16.08], [-5.32, 1.88, 16.26], [-9.45, 4.17, 16.98], [-9.45, 7.12, 16.98], [-6.83, 3.35, 17.55], [-6.83, 0.41, 17.55], [-7.94, 5.64, 18.27], [-9.9, 1.88, 18.45], [0.0, 0.0, 18.64], [0.0, 3.76, 18.64], [-5.78, 5.64, 18.84], [-7.75, 1.88, 19.02], [-8.85, 4.17, 19.74], [-8.85, 7.12, 19.74], [-6.24, 3.35, 20.34], [-6.25, 0.42, 20.35], [-10.33, 5.65, 21.0], [-8.38, 1.87, 21.28], [-7.83, 7.52, 21.45], [-7.83, 3.76, 21.45], [-7.3, 5.65, 21.65], [-5.35, 1.89, 21.87], [-9.49, 4.12, 22.38], [-9.46, 7.14, 22.47], [-6.79, 3.34, 23.17], [-6.79, 0.43, 23.23], [-7.85, 5.63, 23.92], [-10.14, 1.86, 24.15], [-10.39, 7.4, 24.14], [-10.39, 3.92, 24.06], [-5.72, 5.6, 24.26], [-8.0, 1.98, 24.64], [-8.82, 4.03, 25.02], [-8.79, 7.29, 25.16], [-2.63, 5.54, 46.48], [-1.53, 0.16, 47.07], [-2.41, 1.45, 45.1], [-4.98, 1.36, 44.98], [-2.4, 5.19, 42.96], [-1.5, 0.1, 43.04], [-2.38, 1.4, 41.02], [-4.96, 1.33, 41.02], [-2.38, 5.17, 39.03], [-1.47, 0.07, 39.03], [-2.38, 1.4, 37.04], [-4.96, 1.33, 37.04], [-2.38, 5.17, 35.04], [-1.47, 0.07, 35.04], [-2.38, 1.4, 33.05], [-4.96, 1.33, 33.05], [-2.31, 5.13, 30.95], [-1.51, 0.1, 31.01], [-2.24, 1.54, 29.0], [-4.81, 1.28, 29.29], [-3.0, 5.66, 26.97], [-1.42, 0.29, 26.93], [-9.6, 0.53, 46.48], [-8.5, 2.67, 47.07], [-9.38, 3.95, 45.1], [-1.5, 3.86, 44.98], [-9.37, 0.18, 42.96], [-8.47, 2.61, 43.04], [-9.35, 3.91, 41.02], [-1.47, 3.83, 41.02], [-9.35, 0.15, 39.03], [-8.44, 2.58, 39.03], [-9.35, 3.91, 37.04], [-1.47, 3.83, 37.04], [-9.35, 0.15, 35.04], [-8.44, 2.58, 35.04], [-9.35, 3.91, 33.05], [-1.47, 3.83, 33.05], [-9.41, 0.17, 31.11], [-8.5, 2.58, 31.04], [-9.47, 3.76, 28.89], [-1.58, 4.02, 28.74], [-9.38, 7.42, 27.3], [-8.14, 2.15, 27.4], [-6.12, 3.04, 46.48], [-5.01, 5.18, 47.07], [-5.9, 6.46, 45.1], [-8.47, 6.37, 44.98], [-5.89, 2.69, 42.96], [-4.98, 5.11, 43.04], [-5.86, 6.42, 41.02], [-8.44, 6.34, 41.02], [-5.86, 2.66, 39.03], [-4.96, 5.09, 39.03], [-5.86, 6.42, 37.04], [-8.44, 6.34, 37.04], [-5.86, 2.66, 35.04], [-4.96, 5.09, 35.04], [-5.86, 6.42, 33.05], [-8.44, 6.34, 33.05], [-5.93, 2.7, 31.18], [-4.92, 5.07, 31.12], [-6.02, 6.52, 29.3], [-8.56, 6.16, 29.24], [-5.85, 3.01, 27.9], [-5.45, 5.28, 27.24]], "relaxed_positions_A": [[-1.74, 3.61, 6.69], [-1.74, 0.15, 6.69], [-2.49, 5.64, 7.29], [-4.69, 1.88, 7.29], [-5.35, 0.13, 7.66], [-5.35, 3.64, 7.66], [-0.31, 5.64, 7.62], [-2.57, 1.88, 7.8], [-3.68, 4.16, 8.64], [-3.68, 7.13, 8.64], [-1.0, 3.37, 9.34], [-1.0, 0.38, 9.34], [-5.09, 5.64, 9.94], [-3.18, 1.88, 10.11], [-2.64, 0.02, 10.32], [-2.64, 3.74, 10.32], [-2.09, 5.64, 10.46], [-0.1, 1.88, 10.75], [-4.2, 4.18, 11.45], [-4.2, 7.11, 11.45], [-1.61, 3.35, 12.02], [-1.61, 0.41, 12.02], [-2.71, 5.64, 12.74], [-4.67, 1.88, 12.92], [-5.23, 0.0, 13.12], [-5.23, 3.76, 13.12], [-0.56, 5.64, 13.31], [-2.52, 1.88, 13.49], [-3.62, 4.17, 14.21], [-3.62, 7.12, 14.21], [-1.01, 3.35, 14.78], [-1.01, 0.41, 14.78], [-5.13, 5.64, 15.5], [-3.17, 1.88, 15.68], [-2.61, 0.0, 15.88], [-2.61, 3.76, 15.88], [-2.06, 5.64, 16.08], [-0.1, 1.88, 16.26], [-4.22, 4.17, 16.98], [-4.22, 7.12, 16.98], [-1.61, 3.35, 17.55], [-1.61, 0.41, 17.55], [-2.71, 5.64, 18.27], [-4.67, 1.88, 18.45], [-5.23, 0.0, 18.64], [-5.23, 3.76, 18.64], [-0.56, 5.64, 18.84], [-2.52, 1.88, 19.02], [-3.62, 4.17, 19.74], [-3.62, 7.12, 19.74], [-1.01, 3.33, 20.28], [-1.01, 0.41, 20.3], [-5.17, 5.64, 21.03], [-3.17, 1.88, 21.22], [-2.6, 0.01, 21.38], [-2.59, 3.74, 21.38], [-2.05, 5.64, 21.54], [-0.12, 1.88, 21.8], [-4.21, 4.13, 22.45], [-4.24, 7.18, 22.4], [-1.59, 3.32, 23.04], [-1.59, 0.39, 23.07], [-2.62, 5.63, 23.71], [-4.74, 1.89, 24.13], [-5.09, 7.44, 24.06], [-5.03, 3.86, 24.13], [-0.51, 5.63, 24.34], [-2.58, 1.81, 24.55], [-3.31, 3.98, 25.1], [-3.5, 7.22, 25.04], [-6.97, 3.61, 6.69], [-6.96, 0.15, 6.69], [-7.72, 5.64, 7.29], [-9.92, 1.88, 7.29], [-0.12, 0.13, 7.66], [-0.13, 3.64, 7.66], [-5.54, 5.64, 7.62], [-7.8, 1.88, 7.8], [-8.91, 4.16, 8.64], [-8.9, 7.13, 8.64], [-6.23, 3.37, 9.34], [-6.23, 0.38, 9.34], [-10.32, 5.64, 9.94], [-8.41, 1.88, 10.11], [-7.86, 0.02, 10.32], [-7.86, 3.74, 10.32], [-7.31, 5.64, 10.46], [-5.33, 1.88, 10.75], [-9.43, 4.18, 11.45], [-9.43, 7.11, 11.45], [-6.83, 3.35, 12.02], [-6.83, 0.41, 12.02], [-7.94, 5.64, 12.74], [-9.9, 1.88, 12.92], [0.0, 0.0, 13.12], [0.0, 3.76, 13.12], [-5.78, 5.64, 13.31], [-7.75, 1.88, 13.49], [-8.85, 4.17, 14.21], [-8.85, 7.12, 14.21], [-6.23, 3.35, 14.78], [-6.23, 0.41, 14.78], [-10.36, 5.64, 15.5], [-8.4, 1.88, 15.68], [-7.84, 0.0, 15.88], [-7.84, 3.76, 15.88], [-7.28, 5.64, 16.08], [-5.32, 1.88, 16.26], [-9.45, 4.17, 16.98], [-9.45, 7.12, 16.98], [-6.83, 3.35, 17.55], [-6.83, 0.41, 17.55], [-7.94, 5.64, 18.27], [-9.9, 1.88, 18.45], [0.0, 0.0, 18.64], [0.0, 3.76, 18.64], [-5.78, 5.64, 18.84], [-7.75, 1.88, 19.02], [-8.85, 4.17, 19.74], [-8.85, 7.12, 19.74], [-6.23, 3.36, 20.32], [-6.25, 0.41, 20.31], [-10.34, 5.66, 21.01], [-8.38, 1.89, 21.25], [-7.83, 7.54, 21.43], [-7.83, 3.76, 21.41], [-7.33, 5.65, 21.6], [-5.35, 1.89, 21.82], [-9.49, 4.1, 22.4], [-9.47, 7.15, 22.5], [-6.75, 3.37, 23.1], [-6.8, 0.44, 23.09], [-7.83, 5.67, 23.85], [-10.07, 1.89, 24.07], [-10.39, 7.46, 24.17], [-10.34, 3.87, 24.07], [-5.65, 5.65, 24.14], [-7.95, 1.97, 24.51], [-8.73, 4.04, 24.99], [-8.68, 7.32, 25.1], [-2.5, 5.46, 46.36], [-1.4, 0.08, 46.95], [-2.28, 1.36, 44.97], [-4.85, 1.27, 44.86], [-2.27, 5.11, 42.83], [-1.36, 0.01, 42.91], [-2.24, 1.32, 40.9], [-4.82, 1.24, 40.9], [-2.24, 5.08, 38.91], [-1.34, -0.01, 38.91], [-2.24, 1.32, 36.91], [-4.82, 1.24, 36.91], [-2.24, 5.08, 34.92], [-1.34, -0.01, 34.92], [-2.24, 1.32, 32.92], [-4.82, 1.24, 32.92], [-2.15, 5.06, 30.83], [-1.36, 0.04, 30.87], [-2.03, 1.48, 28.83], [-4.61, 1.18, 29.14], [-2.85, 5.63, 26.84], [-1.2, 0.23, 26.71], [-9.47, 0.44, 46.36], [-8.36, 2.58, 46.95], [-9.25, 3.87, 44.97], [-1.37, 3.78, 44.86], [-9.24, 0.09, 42.83], [-8.33, 2.52, 42.91], [-9.21, 3.83, 40.9], [-1.34, 3.75, 40.9], [-9.21, 0.07, 38.91], [-8.31, 2.5, 38.91], [-9.21, 3.83, 36.91], [-1.34, 3.75, 36.91], [-9.21, 0.07, 34.92], [-8.31, 2.5, 34.92], [-9.21, 3.83, 32.92], [-1.34, 3.75, 32.92], [-9.27, 0.11, 31.01], [-8.34, 2.51, 30.92], [-9.28, 3.7, 28.75], [-1.4, 3.96, 28.61], [-9.17, 7.34, 27.22], [-7.95, 2.09, 27.3], [-5.98, 2.95, 46.36], [-4.88, 5.09, 46.95], [-5.76, 6.38, 44.97], [-8.34, 6.29, 44.86], [-5.75, 2.6, 42.83], [-4.85, 5.03, 42.91], [-5.73, 6.34, 40.9], [-8.31, 6.26, 40.9], [-5.73, 2.57, 38.91], [-4.82, 5.0, 38.91], [-5.73, 6.34, 36.91], [-8.31, 6.26, 36.91], [-5.73, 2.57, 34.92], [-4.82, 5.0, 34.92], [-5.73, 6.34, 32.92], [-8.31, 6.26, 32.92], [-5.77, 2.61, 31.03], [-4.76, 4.98, 31.0], [-5.85, 6.44, 29.18], [-8.39, 6.08, 29.17], [-5.66, 2.92, 27.77], [-5.31, 5.2, 27.11]], "largest_force_eV_per_A": 0.05}, "run_times": ["structure search with the learned potential PET-MAD and D3 (206 atoms): 718 s on 16 vCPUs (AMD EPYC).", "r²SCAN+rVV10 potentials and edges of a bulk crystal in our DFT code, 2 runs (2 to 20 atoms): 12 to 13 s each on 16 vCPUs (AMD EPYC, Intel Xeon).", "HSE06 band edges of a bulk crystal in our DFT code, 2 runs (2 to 20 atoms): 7 to 19 s each on 16 vCPUs (AMD EPYC, Intel Xeon).", "r²SCAN+rVV10 relaxation of a slab in our DFT code, 3 runs (66 to 206 atoms): 32 to 3,064 s each on 16 vCPUs (Intel Xeon).", "r²SCAN+rVV10 single point of a slab in our DFT code (206 atoms): 401 s on 60 vCPUs (Intel Xeon).", "r²SCAN+rVV10 single point of a slab in our DFT code, 2 runs (66 to 140 atoms): 43 to 174 s each on 16 vCPUs (AMD EPYC)."]}